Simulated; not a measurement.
{"material": "Pm-3m HoMg(111) on Fm-3m Cs₂GeF₆(111)", "family": "metals on semiconductors and insulators", "design": {"substrate": "Cs2GeF6", "film": "HoMg", "fit": 1}, "method": "One abrupt interface between two stoichiometric slabs in vacuum, at 0 K, with the film strained to the substrate. Indices are on the axes of each space group's standard setting. Each crystal was relaxed beforehand in r²SCAN+rVV10 in VASP. The learned potential PET-MAD ranked its faces and endings, and with D3 chose the arrangement, and but for magnetic metals and some other magnets set the film's thinning and inner displacements and each slab's far face, which DFT holds as they are. r²SCAN+rVV10 in our DFT code (PAW, 480 eV, dipole correction) relaxed up to 6 Å on each side of the interface, and the same atoms of each slab alone, for up to three pairs of endings. The values are those of the pair with the highest work of separation less the cost of its two cuts, which is the potential's less what the bare slabs gain in DFT. Band edges are those of the unstrained bulk crystals in HSE06, plus any spin–orbit shift from r²SCAN in VASP, lined up by the atoms' potentials in each slab's middle, and followed to the interface along any field there.", "check_against_measurements": {"summary": "The barriers were compared with published measurements on 249 pairs, whatever face was measured and with a pair's two barriers related by its measured gap, and were 0.45 eV off for electrons and 0.53 for holes (root mean square), with the largest misses on wide gaps. Their differences between two substrates under one metal beat predicting none, though for electrons only narrowly without the gaps of over 5 eV, but those between two metals on one substrate didn't: they were 0.44 eV off against 0.38, though 70% of those measured at 0.2 eV or more had the right sign. The works were compared with those of 62 pairs, mostly from liquid drops on ceramics or glass and then raised by 28% (the median by which the solid metals' calculated surface energies exceed their liquids' measured surface tensions), and were 0.76 J/m² too high on average, most of all on nitrides, SiC and diamond, and their differences were worse than predicting none (1.04 against 0.54 J/m²). The dipole is unchecked. Where two metals' barriers were calculated to differ by 0.65 eV or more, the measured difference was typically a third of that, so a ranking of metals is the calculation's, and may not hold in real contacts. The 25 electron barriers that were calculated at 0.6 eV or less, with 1.5 eV or more for holes, were 0.5 eV too low on average. About a fifth of the library was added after this comparison: most of its magnets, ordered alloys and semimetals, every crystal of over 24 atoms, and those with Pr, Nd or a noble gas. Eleven electron barriers with those metals, seven of them Cr's, were then 0.77 eV off, or 0.43 without Cr on BN, which was 2.2 eV too low. Three more were stopped unfinished.", "properties": {"electron barrier": {"bar": "missed, with an error in a change of substrate of 0.63 eV, against a bar of 0.40 and 1.31 for predicting no change", "least_change_taken_as_resolved": "0.65 eV"}, "hole barrier": {"bar": "missed, with an error in a change of substrate of 0.80 eV, against a bar of 0.40 and 1.71 for predicting no change", "least_change_taken_as_resolved": "0.8 eV"}}, "failed": {"a barrier's change between two metals on one substrate": "an error of 0.44 eV, against a bar of 0.40 and 0.38 for predicting no change", "work of separation": "an error in a change of 1.04 J/m², against a bar of 0.45 and 0.54 for predicting no change"}}, "known_limit": "Against measurements of liquid metals on crystals with a gap, this method's works of separation did worse than predicting no change. They are those of ideal, clean faces, and can be many times the measured ones, above all on diamond, SiC and nitrides. Where our DFT code holds a lanthanide's 4f shell in the core, it uses pslibrary's PAW files with an added f projector. That projector was set by agreement with VASP, so a repeat in VASP isn't wholly independent. Our DFT code often warns that a k-mesh, which is shifted off Γ, lacks the crystal's symmetry. For 107 bulk crystals with that warning, the HSE06 gaps were within 0.1 eV of VASP's. Its effect on the slabs is untested.", "warnings": ["The 4f electrons of Ho are held in the core, as for a trivalent atom, by pslibrary's PAW files with an added f projector that was set by agreement with VASP.", "Nothing tests how far the two crystals would react in time, or whether this interface could be grown. Other faces, endings or oxygen contents can give very different values."], "caution": "Some of these results are doubtful; see the notes after them.", "substrate": {"formula": "Cs2GeF6", "space_group": "Fm-3m", "lattice_lengths_A": [8.836, 8.836, 8.836], "face": "(111)", "cells_in_the_ending": 1, "outer_planes_before_relaxing": "CsF₃, Ge at 1.3 Å, CsF₃ at 2.4 Å", "on_the_relaxed_bare_face": "each element's outermost atom lies at a depth of 0.0 Å for Cs, 0.2 Å for F and 1.2 Å for Ge", "hse06_gap_eV": 8.79, "r2scan_rvv10_gap_without_spin_orbit_coupling_eV": 7.32, "spin_orbit_coupling_included": true, "bare_ionisation_energy_eV": 9.47, "bare_electron_affinity_eV": 0.67}, "film": {"formula": "HoMg", "space_group": "Pm-3m", "lattice_lengths_A": [3.764, 3.764, 3.764], "face": "(111)", "cells_in_the_ending": 1, "outer_planes_before_relaxing": "Ho, Mg at 1.1 Å, Ho at 2.2 Å", "on_the_relaxed_bare_face": "each element's outermost atom lies at a depth of 0.0 Å for Ho and 0.9 Å for Mg", "note": "The lattice lengths are the unstrained crystal's, and the bare levels the strained film's.", "bare_work_function_eV": 2.88}, "fit": "4 cells of HoMg(111) on 3 of Cs₂GeF₆(111), with [1-10] along [1-21], in 101.4 Å² and 156 atoms; the film is strained by +1.7% and +1.7% in the plane and −0.3% along its normal", "values": {"electron_barrier_eV": 0.17, "hole_barrier_eV": 8.63, "work_of_separation_J_per_m2": 0.29, "shortest_distance_across_A": 2.34, "interface_dipole_eV": 2.04}, "standard_errors": {"electron_barrier_eV": 0.2, "hole_barrier_eV": 0.2, "interface_dipole_eV": 0.2}, "definitions": {"electron_barrier_eV": "The substrate's conduction edge less the Fermi level.", "hole_barrier_eV": "The Fermi level less the substrate's valence edge.", "work_of_separation_J_per_m2": "The energy to part the interface into two relaxed slabs, with the film still strained.", "shortest_distance_across_A": "The shortest distance between an atom of the substrate and one of the film.", "interface_dipole_eV": "How far joining raises the film's levels against the substrate's, from where a common vacuum level puts them.", "standard_errors": "Rough allowances for tied endings, a field in a slab, charge in r²SCAN's bands or a semimetal's gap on the k-mesh. They aren't statistical, and leave out the method's own error."}, "search": ["the learned potential PET-MAD, with D3's dispersion, relaxed 32 placings of 2 pairs of endings, and has a work of separation of 0.55 J/m² for this one", "Cs₂GeF₆ ends, before relaxing and in one cell of its face, in CsF₃, Ge at 1.3 Å, CsF₃ at 2.4 Å", "HoMg ends, before relaxing and in one cell of its face, in Ho, Mg at 1.1 Å, Ho at 2.2 Å", "the potential has no spin, and was given Y in place of Ho"], "other_endings": ["in the same DFT with HoMg ending in Mg, Ho at 1.1 Å, Mg at 2.2 Å, which ranks 0.10 J/m² behind: electron barrier 0.51 eV, hole barrier 8.29 eV, dipole +2.30 eV and work of separation 0.19 J/m², with a bare work function of 3.48 eV for HoMg and Mg–F nearest across (its joined cell's furthest atom, of Mg, moved 0.58 Å)"], "bonding": "shortest distance across 2.34 Å (Ho–F, the film's atom first); contacts within 1.17 times their covalent radii and 0.7 Å of both atoms' shortest: Ho–F 3.9 per nm² at 2.34–2.48 Å, Mg–Cs 2.0 per nm² at 3.85–4.36 Å", "structure": {"cell_A": [[0.0, 10.822, 0.0], [-9.372, -5.411, 0.0], [0.0, 0.0, 46.08]], "symbols": "Cs F F F Ge F F F Cs Cs F F F Ge F F F Cs Cs F F F Ge F F F Cs Cs F F F Ge F F F Cs Cs F F F Ge F F F Cs Cs F F F Ge F F F Cs Cs F F F Ge F F F Cs Cs F F F Ge F F F Cs Cs F F F Ge F F F Cs Cs F F F Ge F F F Cs Cs F F F Ge F F F Cs Cs F F F Ge F F F Cs Mg Ho Mg Ho Mg Ho Mg Ho Mg Ho Mg Ho Mg Ho Mg Ho Mg Ho Mg Ho Mg Ho Mg Ho Mg Ho Mg Ho Mg Ho Mg Ho Mg Ho Mg Ho Mg Ho Mg Ho Mg Ho Mg Ho Mg Ho Mg Ho", "substrate_atoms": 108, "positions_from_the_learned_potential_A": [[-6.25, 3.6, 6.9], [-1.29, 0.74, 7.11], [-3.13, 3.92, 7.11], [-4.96, 0.74, 7.11], [-6.25, 0.0, 8.12], [-8.1, 4.67, 9.18], [-6.25, 1.47, 9.18], [-4.4, 4.67, 9.18], [-3.12, 1.81, 9.46], [-6.25, -0.0, 12.02], [-4.41, 2.54, 12.25], [-3.12, 0.32, 12.25], [-1.84, 2.54, 12.25], [-3.12, 1.8, 13.29], [-1.84, 1.06, 14.34], [-3.12, 3.28, 14.34], [-4.41, 1.06, 14.34], [-6.25, 3.61, 14.57], [-3.12, 1.8, 17.12], [-7.53, 4.35, 17.35], [-6.25, 2.13, 17.35], [-4.97, 4.35, 17.35], [-6.25, 3.61, 18.39], [-4.97, 2.87, 19.44], [-6.25, 5.09, 19.44], [-7.53, 2.87, 19.44], [-6.25, -0.0, 19.67], [-6.16, 3.6, 22.1], [-1.11, 0.73, 22.48], [-3.13, 3.9, 22.94], [-5.07, 0.64, 22.49], [-6.31, 0.1, 23.7], [-8.12, 4.8, 25.01], [-6.15, 1.64, 24.58], [-3.93, 4.27, 25.38], [-3.05, 1.44, 24.63], [-9.37, -1.81, 6.9], [-4.42, 6.15, 7.11], [-6.25, -1.49, 7.11], [-8.09, -4.67, 7.11], [-0.0, 0.0, 8.12], [-1.85, 4.67, 9.18], [-0.01, 1.47, 9.18], [-7.53, -0.74, 9.18], [-6.25, 7.22, 9.46], [0.0, 0.0, 12.02], [-7.53, -2.87, 12.25], [-6.25, 5.73, 12.25], [-4.97, -2.87, 12.25], [-6.25, 7.21, 13.29], [-4.97, 6.47, 14.34], [-6.25, -2.13, 14.34], [-7.53, 6.47, 14.34], [0.0, 3.61, 14.57], [-6.25, 7.21, 17.12], [-1.28, 4.35, 17.35], [-0.0, 2.13, 17.35], [-8.09, -1.06, 17.35], [0.0, 3.61, 18.39], [-8.09, -2.54, 19.44], [-0.0, 5.09, 19.44], [-1.28, 2.87, 19.44], [0.0, 0.0, 19.67], [-0.08, 3.64, 22.11], [-4.67, 5.86, 23.45], [-6.54, -1.46, 22.82], [-7.9, 6.21, 22.79], [-9.28, -5.35, 23.65], [-1.54, 4.78, 24.75], [-0.07, 1.51, 24.69], [-7.56, -0.42, 25.06], [-6.41, -3.32, 25.03], [-3.12, 9.02, 6.9], [-7.54, 0.74, 7.11], [-0.0, 9.33, 7.11], [-1.84, 6.16, 7.11], [-3.13, 5.41, 8.12], [-4.97, -0.74, 9.18], [-3.13, 6.88, 9.18], [-1.28, 10.08, 9.18], [-9.37, 1.81, 9.46], [-3.12, 5.41, 12.02], [-1.28, 7.95, 12.25], [0.0, 5.73, 12.25], [-8.09, 2.54, 12.25], [0.0, 7.21, 13.29], [-8.09, 1.06, 14.34], [0.0, 8.69, 14.34], [-1.28, 6.47, 14.34], [-3.12, 9.02, 14.57], [0.0, 7.21, 17.12], [-4.41, -1.06, 17.35], [-3.12, 7.54, 17.35], [-1.84, 9.76, 17.35], [-3.12, 9.02, 18.39], [-1.84, 8.28, 19.44], [-3.12, -0.32, 19.44], [-4.41, 8.28, 19.44], [-3.12, 5.41, 19.67], [-3.19, -1.76, 22.08], [-7.65, 0.77, 22.71], [-9.08, 3.99, 22.66], [-2.23, 6.32, 22.84], [-3.09, 5.3, 24.06], [-5.03, -0.7, 24.67], [-3.13, 6.78, 25.26], [-1.24, 10.05, 24.53], [-0.08, 7.38, 24.64], [-6.57, -2.68, 39.18], [-5.01, 5.43, 38.14], [-8.13, 5.43, 37.39], [-6.57, -2.68, 36.14], [-5.01, 5.43, 34.97], [-8.14, 5.43, 33.95], [-6.57, -2.68, 32.87], [-5.01, 5.42, 31.82], [-8.1, 5.45, 30.62], [-6.64, -2.57, 29.51], [-5.22, 5.58, 28.75], [-8.19, 5.12, 27.38], [-6.57, 2.73, 39.18], [-5.01, 0.02, 38.14], [-8.13, 0.02, 37.39], [-6.57, 2.73, 36.14], [-5.01, 0.02, 34.97], [-8.14, 0.02, 33.95], [-6.57, 2.73, 32.87], [-5.01, 0.01, 31.73], [-8.15, 0.06, 30.67], [-6.56, 2.68, 29.53], [-4.89, 0.05, 28.39], [-8.05, -0.03, 27.4], [-1.89, 0.02, 39.18], [-0.33, 8.14, 38.14], [-3.45, 8.14, 37.39], [-1.89, 0.02, 36.14], [-0.32, 8.14, 34.97], [-3.45, 8.14, 33.95], [-1.89, 0.02, 32.87], [-0.34, 8.16, 31.77], [-3.48, 8.12, 30.64], [-1.87, -0.01, 29.47], [-0.29, 8.0, 28.58], [-3.24, 7.74, 27.44], [-1.89, 5.43, 39.18], [-0.33, 2.73, 38.14], [-3.45, 2.73, 37.39], [-1.89, 5.43, 36.14], [-0.32, 2.73, 34.97], [-3.45, 2.73, 33.95], [-1.89, 5.43, 32.87], [-0.32, 2.72, 31.73], [-3.44, 2.69, 30.66], [-1.87, 5.38, 29.63], [-0.38, 2.68, 28.38], [-3.68, 3.32, 27.5]], "relaxed_positions_A": [[-6.25, 3.6, 6.9], [-1.29, 0.74, 7.11], [-3.13, 3.92, 7.11], [-4.96, 0.74, 7.11], [-6.25, 0.0, 8.12], [-8.1, 4.67, 9.18], [-6.25, 1.47, 9.18], [-4.4, 4.67, 9.18], [-3.12, 1.81, 9.46], [-6.25, 0.0, 12.02], [-4.41, 2.54, 12.25], [-3.12, 0.32, 12.25], [-1.84, 2.54, 12.25], [-3.12, 1.8, 13.29], [-1.84, 1.06, 14.34], [-3.12, 3.28, 14.34], [-4.41, 1.06, 14.34], [-6.25, 3.61, 14.57], [-3.12, 1.8, 17.12], [-7.53, 4.35, 17.35], [-6.25, 2.13, 17.35], [-4.97, 4.35, 17.35], [-6.25, 3.61, 18.39], [-4.97, 2.87, 19.44], [-6.25, 5.09, 19.44], [-7.53, 2.87, 19.44], [-6.25, 0.0, 19.67], [-6.14, 3.63, 22.25], [-1.1, 0.71, 22.34], [-3.14, 3.97, 22.88], [-5.12, 0.67, 22.4], [-6.33, 0.12, 23.64], [-8.18, 4.89, 24.96], [-6.15, 1.67, 24.49], [-3.9, 4.31, 25.32], [-3.06, 1.46, 24.71], [-9.37, -1.81, 6.9], [-4.42, 6.15, 7.11], [-6.25, -1.49, 7.11], [-8.09, -4.67, 7.11], [-0.0, 0.0, 8.12], [-1.85, 4.67, 9.18], [-0.01, 1.47, 9.18], [-7.53, -0.74, 9.18], [-6.25, 7.22, 9.46], [0.0, 0.0, 12.02], [-7.53, -2.87, 12.25], [-6.25, 5.73, 12.25], [-4.97, -2.87, 12.25], [-6.25, 7.21, 13.29], [-4.97, 6.47, 14.34], [-6.25, -2.13, 14.34], [-7.53, 6.47, 14.34], [0.0, 3.61, 14.57], [-6.25, 7.21, 17.12], [-1.28, 4.35, 17.35], [0.0, 2.13, 17.35], [-8.09, -1.06, 17.35], [0.0, 3.61, 18.39], [-8.09, -2.54, 19.44], [0.0, 5.09, 19.44], [-1.28, 2.87, 19.44], [0.0, 0.0, 19.67], [-0.1, 3.67, 22.25], [-4.65, 5.93, 23.42], [-6.56, -1.43, 22.73], [-7.89, 6.2, 22.69], [-9.29, -5.32, 23.58], [-1.51, 4.81, 24.67], [-0.1, 1.6, 24.5], [-7.55, -0.4, 24.99], [-6.45, -3.28, 25.03], [-3.12, 9.02, 6.9], [-7.54, 0.74, 7.11], [-0.0, 9.33, 7.11], [-1.84, 6.16, 7.11], [-3.13, 5.41, 8.12], [-4.97, -0.74, 9.18], [-3.13, 6.88, 9.18], [-1.28, 10.08, 9.18], [-9.37, 1.81, 9.46], [-3.12, 5.41, 12.02], [-1.28, 7.95, 12.25], [0.0, 5.73, 12.25], [-8.09, 2.54, 12.25], [0.0, 7.21, 13.29], [-8.09, 1.06, 14.34], [0.0, 8.69, 14.34], [-1.28, 6.47, 14.34], [-3.12, 9.02, 14.57], [0.0, 7.21, 17.12], [-4.41, -1.06, 17.35], [-3.12, 7.54, 17.35], [-1.84, 9.76, 17.35], [-3.12, 9.02, 18.39], [-1.84, 8.28, 19.44], [-3.12, -0.32, 19.44], [-4.41, 8.28, 19.44], [-3.12, 5.41, 19.67], [-3.23, -1.76, 22.24], [-7.68, 0.8, 22.65], [-9.05, 4.0, 22.6], [-2.22, 6.36, 22.81], [-3.08, 5.36, 24.05], [-5.01, -0.69, 24.54], [-3.12, 6.82, 25.23], [-1.28, 10.08, 24.4], [-0.04, 7.43, 24.72], [-6.57, -2.77, 39.09], [-5.01, 5.35, 38.05], [-8.13, 5.35, 37.3], [-6.57, -2.76, 36.05], [-5.0, 5.35, 34.88], [-8.13, 5.35, 33.86], [-6.57, -2.77, 32.78], [-4.97, 5.31, 31.78], [-8.07, 5.4, 30.61], [-6.65, -2.56, 29.48], [-5.29, 5.58, 28.74], [-8.15, 5.18, 27.38], [-6.57, 2.65, 39.09], [-5.01, -0.06, 38.05], [-8.13, -0.06, 37.3], [-6.57, 2.65, 36.05], [-5.0, -0.06, 34.88], [-8.13, -0.06, 33.86], [-6.57, 2.64, 32.78], [-5.0, -0.03, 31.68], [-8.15, 0.04, 30.66], [-6.56, 2.62, 29.48], [-4.86, -0.03, 28.35], [-8.04, -0.11, 27.4], [-1.88, -0.06, 39.09], [-0.32, 8.06, 38.05], [-3.44, 8.06, 37.3], [-1.88, -0.06, 36.05], [-0.32, 8.06, 34.88], [-3.45, 8.06, 33.86], [-1.88, -0.06, 32.78], [-0.33, 8.11, 31.71], [-3.5, 8.08, 30.64], [-1.82, -0.12, 29.48], [-0.27, 7.96, 28.53], [-3.31, 7.65, 27.44], [-1.88, 5.35, 39.09], [-0.32, 2.64, 38.05], [-3.44, 2.65, 37.3], [-1.88, 5.35, 36.05], [-0.32, 2.65, 34.88], [-3.45, 2.64, 33.86], [-1.88, 5.35, 32.78], [-0.32, 2.66, 31.67], [-3.41, 2.63, 30.6], [-1.84, 5.39, 29.61], [-0.41, 2.63, 28.37], [-3.63, 3.46, 27.49]], "largest_force_eV_per_A": 0.075}, "notes_on_the_results": {"warnings": ["The Fermi level has reached r²SCAN's own conduction band, whose carriers hold it back, so the barriers are less sure. The edges are read just behind the relaxed atoms."]}, "run_times": ["structure search with the learned potential PET-MAD and D3 (156 atoms): 477 s on 16 vCPUs (AMD EPYC).", "r²SCAN+rVV10 potentials and edges of a bulk crystal in our DFT code (9 atoms): 5 s on 16 vCPUs (AMD EPYC).", "HSE06 band edges of a bulk crystal in our DFT code (9 atoms): 7 s on 16 vCPUs (AMD EPYC).", "r²SCAN+rVV10 relaxation of a slab in our DFT code, 5 runs (48 to 156 atoms): 70 to 412 s each on 16 vCPUs (AMD EPYC).", "r²SCAN+rVV10 single point of a slab in our DFT code, 5 runs (48 to 156 atoms): 90 to 536 s each on 16 vCPUs (AMD EPYC, Intel Xeon)."]}